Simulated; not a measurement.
{"material": "P2₁/m Bi₂In₄S₉(101) on P2₁/m In₆S₇(101)", "family": "junctions of semiconductors and insulators", "design": {"substrate": "In6S7", "film": "Bi2In4S9", "fit": 1}, "method": "One abrupt interface between two stoichiometric slabs in vacuum, at 0 K, with the film strained to the substrate. Indices are on the axes of each space group's standard setting. Each crystal was relaxed beforehand in r²SCAN+rVV10 in VASP. The learned potential PET-MAD ranked its faces and endings, and with D3 chose the arrangement, and but for magnetic metals and some other magnets set the film's thinning and inner displacements and each slab's far face, which DFT holds as they are. r²SCAN+rVV10 in our DFT code (PAW, 480 eV, dipole correction) relaxed up to 6 Å on each side of the interface, and the same atoms of each slab alone, for up to three pairs of endings. The values are those of the pair with the highest work of separation less the cost of its two cuts, which is the potential's less what the bare slabs gain in DFT. Band edges are those of the unstrained bulk crystals in HSE06, plus any spin–orbit shift, lined up by the atoms' potentials in each slab's middle, and followed to the interface along any field there. The spin–orbit shifts of Bi₂In₄S₉ are HSE06's own, on that build. They're how far the whole zone's edges move, against the mean potential, when the coupling is turned on. The spin–orbit shifts of In₆S₇ are from r²SCAN in VASP.", "check_against_measurements": {"summary": "The valence offsets were compared with published measurements on 103 pairs, whatever face was measured, and the conduction offsets on 40, many of them derived from measured gaps. They were 0.91 and 0.93 eV off (root mean square). Half of the valence offsets were within 0.38 eV, but 19 missed by over 1 eV, and the worst by 3.9 eV. Sorted afterwards, those with a face that is said to be made neutral by a partly filled plane, or with a warning of a field, did no better than predicting no change, and those with a gap of over 6 eV were about 1.2 eV off. The work and the dipole are unchecked. About a fifth of the library was added after this comparison: most of its magnets, ordered alloys and semimetals, every crystal of over 24 atoms, and those with Pr, Nd or a noble gas.", "properties": {"valence offset": {"bar": "missed, with a mean error in a change of 0.92 eV, against a bar of 0.35 and 1.76 for predicting no change", "least_change_taken_as_resolved": "0.95 eV"}, "conduction offset": {"bar": "missed, with a mean error in a change of 0.70 eV, against a bar of 0.35 and 1.42 for predicting no change", "least_change_taken_as_resolved": "0.95 eV"}}}, "warnings": ["Only those faces of In₆S₇ that have small cells were tried, so it may have one of lower energy.", "Only those faces of Bi₂In₄S₉ that have small cells were tried, so it may have one of lower energy.", "Nothing tests how far the two crystals would react in time, or whether this interface could be grown. Other faces, endings or oxygen contents can give very different values."], "caution": "Some of these results are doubtful; see the notes after them.", "substrate": {"formula": "In6S7", "space_group": "P2_1/m", "lattice_lengths_A": [9.13, 3.886, 17.212], "face": "(101)", "cells_in_the_ending": 1, "outer_planes_before_relaxing": "InS, S₂ at 1.0 Å, In₂ at 1.4 Å, In at 1.8 Å (the cut goes through a plane of In₂S₂, and leaves it partly filled, with InS)", "on_the_relaxed_bare_face": "each element's outermost atom lies at a depth of 0.0 Å for S and 0.6 Å for In", "hse06_gap_eV": 0.71, "r2scan_rvv10_gap_without_spin_orbit_coupling_eV": 0.34, "spin_orbit_coupling_included": true, "bare_ionisation_energy_eV": 5.18, "bare_electron_affinity_eV": 4.47}, "film": {"formula": "Bi2In4S9", "space_group": "P2_1/m", "lattice_lengths_A": [11.127, 3.925, 16.244], "face": "(101)", "cells_in_the_ending": 1, "outer_planes_before_relaxing": "Bi, S at 1.3 Å, S₃ at 1.9 Å, InS at 2.1 Å", "on_the_relaxed_bare_face": "each element's outermost atom lies at a depth of 0.0 Å for Bi, 1.0 Å for S and 2.4 Å for In", "note": "The lattice lengths are the unstrained crystal's, and the bare levels the strained film's.", "hse06_gap_eV": 2.17, "r2scan_rvv10_gap_without_spin_orbit_coupling_eV": 2.06, "spin_orbit_coupling_included": true, "bare_ionisation_energy_eV": 5.73, "bare_electron_affinity_eV": 3.55}, "fit": "1 cell of Bi₂In₄S₉(101) on 1 of In₆S₇(101), with [010] along [010], in 81.9 Å² and 194 atoms; the film is strained by +3.5% and −1.0% in the plane and −0.7% along its normal", "values": {"valence_offset_eV": -1.2, "conduction_offset_eV": 0.27, "work_of_separation_J_per_m2": 0.5, "shortest_distance_across_A": 2.64, "interface_dipole_eV": -0.65, "alignment": "straddling (type I), with the lower conduction edge in In₆S₇ and the higher valence edge in In₆S₇"}, "standard_errors": {}, "definitions": {"valence_offset_eV": "The film's valence edge less the substrate's.", "conduction_offset_eV": "The film's conduction edge less the substrate's.", "work_of_separation_J_per_m2": "The energy to part the interface into two relaxed slabs, with the film still strained.", "shortest_distance_across_A": "The shortest distance between an atom of the substrate and one of the film.", "interface_dipole_eV": "How far joining raises the film's levels against the substrate's, from where a common vacuum level puts them."}, "search": ["the learned potential PET-MAD, with D3's dispersion, relaxed 32 placings, and has a work of separation of 0.51 J/m² for this one", "In₆S₇ ends, before relaxing and in one cell of its face, in InS, S₂ at 1.0 Å, In₂ at 1.4 Å, In at 1.8 Å (the cut goes through a plane of In₂S₂, and leaves it partly filled, with InS)", "Bi₂In₄S₉ ends, before relaxing and in one cell of its face, in Bi, S at 1.3 Å, S₃ at 1.9 Å, InS at 2.1 Å"], "other_endings": [], "bonding": "shortest distance across 2.64 Å (S–In, the film's atom first); contacts within 1.17 times their covalent radii and 0.7 Å of both atoms' shortest: S–In 1.2 per nm² at 2.64 Å", "structure": {"cell_A": [[3.886, 0.0, 0.0], [0.0, 21.082, 0.0], [0.0, 0.0, 69.12]], "symbols": "In S S S In In In S S In In S S S S In In S S In In In S S S In In S S S In In In S S In In S S S S In In S S In In In S S S In In S S S In In In S S In In S S S S In In S S In In In S S S In In S S S In In In S S In In S S S S In In S S In In In S S S In Bi S S S S S In Bi In In S In S S S S S S In S In In Bi In S S S S S Bi Bi S S S S S In Bi In In S In S S S S S S In S In In Bi In S S S S S Bi Bi S S S S S In Bi In In S In S S S S S S In S In In Bi In S S S S S Bi", "substrate_atoms": 104, "positions_from_the_learned_potential_A": [[3.01, 12.64, 7.11], [1.07, 14.09, 6.53], [2.38, 20.19, 6.74], [2.94, 7.62, 7.49], [2.95, 10.03, 7.94], [0.43, 19.17, 7.8], [0.89, 1.82, 8.14], [3.17, 16.93, 8.41], [0.99, 4.72, 8.95], [1.08, 15.17, 8.94], [0.99, 7.29, 9.2], [1.0, 9.97, 9.58], [3.01, 13.55, 9.62], [0.88, 19.56, 10.27], [2.9, 1.77, 10.53], [2.92, 4.44, 10.67], [2.84, 18.01, 10.87], [2.93, 7.06, 11.08], [1.17, 16.05, 11.44], [2.94, 10.32, 11.87], [2.91, 14.19, 12.13], [0.97, 1.66, 12.25], [0.97, 4.18, 12.46], [0.97, 12.52, 12.69], [2.91, 18.69, 13.4], [0.97, 20.32, 13.58], [2.91, 7.14, 13.66], [0.97, 8.77, 13.85], [2.91, 14.94, 14.55], [2.91, 2.19, 14.78], [2.91, 4.72, 15.0], [0.97, 13.27, 15.11], [0.97, 17.07, 15.49], [2.91, 11.41, 15.8], [0.97, 20.42, 16.19], [0.97, 9.48, 16.34], [0.97, 1.96, 16.55], [0.97, 4.58, 16.69], [2.91, 7.94, 17.0], [0.97, 14.03, 17.54], [2.91, 17.39, 17.84], [2.91, 20.0, 17.98], [2.91, 12.48, 18.2], [2.91, 1.55, 18.34], [0.97, 10.56, 18.74], [2.91, 4.9, 19.05], [2.91, 8.7, 19.42], [0.97, 17.25, 19.54], [0.97, 19.77, 19.75], [0.97, 7.02, 19.99], [2.91, 13.19, 20.69], [0.97, 14.83, 20.87], [2.91, 1.64, 20.96], [0.97, 3.28, 21.14], [2.91, 9.45, 21.84], [2.91, 17.78, 22.08], [2.91, 20.31, 22.29], [0.97, 7.78, 22.41], [0.97, 11.58, 22.78], [2.91, 5.91, 23.09], [0.97, 14.93, 23.49], [0.97, 3.99, 23.63], [0.97, 17.55, 23.85], [0.97, 20.17, 23.99], [2.91, 2.45, 24.29], [0.97, 8.54, 24.83], [2.91, 11.9, 25.14], [2.91, 14.51, 25.28], [2.91, 6.99, 25.49], [2.91, 17.14, 25.64], [0.97, 5.07, 26.03], [2.91, 20.49, 26.34], [2.91, 3.2, 26.72], [0.97, 11.76, 26.83], [0.97, 14.28, 27.05], [0.97, 1.53, 27.28], [2.91, 7.7, 27.98], [0.97, 9.34, 28.16], [2.91, 17.24, 28.25], [0.97, 18.87, 28.43], [2.91, 3.96, 29.14], [2.91, 12.29, 29.37], [2.91, 14.82, 29.58], [0.97, 2.29, 29.7], [1.0, 6.08, 29.99], [3.06, 0.39, 30.31], [0.99, 9.47, 30.75], [0.89, 19.53, 30.96], [0.98, 12.13, 31.16], [0.97, 14.71, 31.29], [2.82, 17.97, 31.59], [0.99, 3.03, 32.09], [2.94, 6.49, 32.34], [2.94, 9.12, 32.55], [2.91, 1.43, 32.67], [2.93, 11.69, 32.93], [1.16, 20.68, 33.33], [3.5, 15.05, 34.37], [2.47, 18.62, 34.02], [1.0, 6.34, 33.99], [1.0, 8.81, 34.31], [0.51, 17.55, 35.15], [2.99, 2.25, 35.05], [1.04, 3.82, 35.07], [2.99, 16.78, 62.59], [1.04, 18.11, 61.54], [1.04, 8.17, 61.02], [1.04, 1.22, 60.94], [2.98, 14.93, 60.9], [2.98, 4.49, 60.77], [2.98, 6.88, 60.21], [2.98, 20.95, 59.67], [1.04, 3.38, 59.52], [1.04, 15.92, 59.29], [2.98, 11.14, 59.4], [1.04, 9.6, 58.73], [2.98, 17.36, 58.5], [2.98, 1.84, 58.05], [2.98, 7.84, 57.91], [1.04, 14.03, 57.65], [1.03, 20.01, 57.6], [1.03, 4.48, 57.27], [2.98, 12.23, 57.1], [1.04, 10.7, 56.33], [2.98, 5.81, 56.3], [2.98, 18.46, 56.22], [1.04, 0.97, 56.01], [1.04, 14.91, 55.24], [1.03, 17.35, 54.96], [1.03, 7.11, 54.93], [2.98, 20.63, 54.77], [2.98, 13.5, 54.65], [2.98, 4.18, 54.21], [2.98, 9.37, 54.02], [1.03, 5.44, 52.89], [1.04, 10.64, 52.7], [1.03, 1.32, 52.27], [1.04, 15.26, 52.14], [2.98, 7.7, 51.98], [2.98, 18.54, 51.96], [2.98, 20.98, 51.68], [2.98, 13.85, 50.9], [1.04, 17.44, 50.7], [1.03, 9.01, 50.61], [2.98, 4.11, 50.58], [1.04, 2.5, 49.82], [2.98, 10.36, 49.67], [2.98, 15.88, 49.31], [2.98, 0.77, 49.25], [1.03, 7.06, 48.88], [1.03, 13.03, 48.81], [1.04, 18.56, 48.45], [2.98, 5.33, 48.3], [1.04, 3.72, 47.54], [2.98, 19.91, 47.51], [2.98, 11.48, 47.43], [1.04, 15.07, 47.22], [1.04, 7.93, 46.45], [1.03, 10.37, 46.17], [1.03, 0.13, 46.14], [2.98, 13.65, 45.98], [2.98, 6.51, 45.86], [2.98, 18.28, 45.42], [2.98, 2.39, 45.23], [1.03, 19.54, 44.1], [1.04, 3.66, 43.91], [1.03, 15.42, 43.48], [1.04, 8.28, 43.35], [2.98, 0.72, 43.19], [2.98, 11.56, 43.17], [2.98, 14.0, 42.89], [2.98, 6.87, 42.11], [1.04, 10.46, 41.91], [1.03, 2.02, 41.82], [2.98, 18.21, 41.79], [1.03, 16.6, 41.01], [2.98, 3.39, 40.91], [2.98, 8.87, 40.47], [2.97, 14.84, 40.44], [1.02, 0.01, 40.17], [1.03, 6.08, 40.01], [1.03, 11.61, 39.7], [2.97, 19.23, 39.43], [1.03, 17.74, 38.72], [2.97, 12.95, 38.68], [2.97, 4.66, 38.78], [1.04, 8.13, 38.39], [1.01, 0.82, 37.85], [1.03, 3.34, 37.65], [1.0, 13.79, 37.03], [2.98, 6.64, 37.11], [2.95, 20.59, 37.07], [2.97, 10.62, 36.99], [1.03, 11.57, 35.51]], "relaxed_positions_A": [[3.01, 12.64, 7.11], [1.07, 14.09, 6.53], [2.38, 20.19, 6.74], [2.94, 7.62, 7.49], [2.95, 10.03, 7.94], [0.43, 19.17, 7.8], [0.89, 1.82, 8.14], [3.17, 16.93, 8.41], [0.99, 4.72, 8.95], [1.08, 15.17, 8.94], [0.99, 7.29, 9.2], [1.0, 9.97, 9.58], [3.01, 13.55, 9.62], [0.88, 19.56, 10.27], [2.9, 1.77, 10.53], [2.92, 4.44, 10.67], [2.84, 18.01, 10.87], [2.93, 7.06, 11.08], [1.17, 16.05, 11.44], [2.94, 10.32, 11.87], [2.91, 14.19, 12.13], [0.97, 1.66, 12.25], [0.97, 4.18, 12.46], [0.97, 12.52, 12.69], [2.91, 18.69, 13.4], [0.97, 20.32, 13.58], [2.91, 7.14, 13.66], [0.97, 8.77, 13.85], [2.91, 14.94, 14.55], [2.91, 2.19, 14.78], [2.91, 4.72, 15.0], [0.97, 13.27, 15.11], [0.97, 17.07, 15.49], [2.91, 11.41, 15.8], [0.97, 20.42, 16.19], [0.97, 9.48, 16.34], [0.97, 1.96, 16.55], [0.97, 4.58, 16.69], [2.91, 7.94, 17.0], [0.97, 14.03, 17.54], [2.91, 17.39, 17.84], [2.91, 20.0, 17.98], [2.91, 12.48, 18.2], [2.91, 1.55, 18.34], [0.97, 10.56, 18.74], [2.91, 4.9, 19.05], [2.91, 8.7, 19.42], [0.97, 17.25, 19.54], [0.97, 19.77, 19.75], [0.97, 7.02, 19.99], [2.91, 13.19, 20.69], [0.97, 14.83, 20.87], [2.91, 1.64, 20.96], [0.97, 3.28, 21.14], [2.91, 9.45, 21.84], [2.91, 17.78, 22.08], [2.91, 20.31, 22.29], [0.97, 7.78, 22.41], [0.97, 11.58, 22.78], [2.91, 5.91, 23.09], [0.97, 14.93, 23.49], [0.97, 3.99, 23.63], [0.97, 17.55, 23.85], [0.97, 20.17, 23.99], [2.91, 2.45, 24.29], [0.97, 8.54, 24.83], [2.91, 11.9, 25.14], [2.91, 14.51, 25.28], [2.91, 6.99, 25.49], [2.91, 17.14, 25.64], [0.97, 5.07, 26.03], [2.91, 20.49, 26.34], [2.91, 3.2, 26.72], [0.97, 11.76, 26.83], [0.97, 14.28, 27.05], [0.97, 1.53, 27.28], [2.91, 7.7, 27.98], [0.97, 9.34, 28.16], [2.91, 17.24, 28.25], [0.97, 18.87, 28.43], [2.91, 3.96, 29.14], [2.91, 12.29, 29.37], [2.91, 14.82, 29.58], [0.97, 2.29, 29.7], [0.99, 6.09, 29.98], [3.08, 0.39, 30.33], [0.99, 9.47, 30.77], [0.89, 19.5, 30.95], [0.98, 12.12, 31.15], [0.96, 14.7, 31.31], [2.83, 17.96, 31.6], [0.99, 3.03, 32.1], [2.94, 6.49, 32.36], [2.94, 9.13, 32.56], [2.91, 1.43, 32.68], [2.93, 11.7, 32.96], [1.17, 20.66, 33.32], [3.53, 15.05, 34.32], [2.48, 18.61, 34.03], [1.0, 6.32, 33.99], [1.0, 8.81, 34.33], [0.51, 17.55, 35.14], [2.99, 2.24, 35.07], [1.04, 3.81, 35.07], [2.98, 16.77, 62.59], [1.04, 18.11, 61.54], [1.03, 8.17, 61.02], [1.03, 1.22, 60.95], [2.98, 14.93, 60.91], [2.97, 4.48, 60.78], [2.97, 6.88, 60.21], [2.97, 20.95, 59.67], [1.03, 3.38, 59.53], [1.03, 15.92, 59.29], [2.97, 11.14, 59.4], [1.03, 9.6, 58.73], [2.97, 17.35, 58.5], [2.97, 1.84, 58.05], [2.97, 7.83, 57.91], [1.03, 14.03, 57.66], [1.03, 20.01, 57.6], [1.03, 4.48, 57.27], [2.97, 12.23, 57.1], [1.03, 10.69, 56.33], [2.97, 5.81, 56.31], [2.97, 18.45, 56.22], [1.03, 0.96, 56.02], [1.03, 14.91, 55.24], [1.03, 17.35, 54.96], [1.03, 7.11, 54.94], [2.97, 20.63, 54.78], [2.97, 13.49, 54.65], [2.97, 4.18, 54.22], [2.97, 9.37, 54.02], [1.03, 5.44, 52.89], [1.03, 10.64, 52.7], [1.03, 1.32, 52.27], [1.03, 15.26, 52.14], [2.97, 7.7, 51.98], [2.98, 18.54, 51.96], [2.97, 20.98, 51.68], [2.97, 13.85, 50.91], [1.03, 17.44, 50.7], [1.03, 9.0, 50.61], [2.97, 4.11, 50.58], [1.03, 2.49, 49.82], [2.97, 10.35, 49.67], [2.97, 15.88, 49.31], [2.97, 0.76, 49.26], [1.03, 7.06, 48.88], [1.03, 13.03, 48.81], [1.03, 18.55, 48.46], [2.97, 5.33, 48.3], [1.03, 3.71, 47.54], [2.97, 19.91, 47.52], [2.97, 11.47, 47.43], [1.03, 15.06, 47.23], [1.03, 7.93, 46.45], [1.03, 10.37, 46.17], [1.03, 0.13, 46.15], [2.97, 13.65, 45.99], [2.97, 6.51, 45.86], [2.97, 18.28, 45.43], [2.97, 2.39, 45.23], [1.03, 19.54, 44.1], [1.03, 3.66, 43.91], [1.03, 15.42, 43.48], [1.03, 8.28, 43.36], [2.97, 0.71, 43.19], [2.98, 11.56, 43.17], [2.97, 14.0, 42.89], [2.97, 6.87, 42.12], [1.03, 10.46, 41.91], [1.03, 2.02, 41.82], [2.97, 18.21, 41.79], [1.03, 16.6, 41.01], [2.97, 3.38, 40.92], [2.97, 8.88, 40.48], [2.97, 14.83, 40.44], [1.02, 0.01, 40.18], [1.03, 6.09, 40.01], [1.03, 11.63, 39.71], [2.97, 19.22, 39.43], [1.03, 17.73, 38.72], [2.97, 12.94, 38.65], [2.97, 4.66, 38.79], [1.03, 8.14, 38.38], [1.01, 0.82, 37.85], [1.03, 3.35, 37.67], [1.0, 13.78, 37.01], [2.97, 6.65, 37.12], [2.95, 20.58, 37.07], [2.96, 10.61, 37.0], [1.02, 11.54, 35.49]], "largest_force_eV_per_A": 0.055}, "notes_on_the_results": {"warnings": ["In₆S₇'s bare levels, and so the dipole, are those of its partly filled plane, and may be far from a real surface's. So may the line-up, where the crystals hardly bond.", "The comparison with measurements had no search of the whole zone, and took every spin–orbit shift from r²SCAN, so it doesn't test how the edges of Bi₂In₄S₉ are found here."]}, "run_times": ["structure search with the learned potential PET-MAD and D3 (194 atoms): 497 s on 16 vCPUs (AMD EPYC).", "r²SCAN+rVV10 potentials and edges of a bulk crystal in our DFT code, 2 runs (26 to 30 atoms): 20 to 28 s each on 16 vCPUs (AMD EPYC).", "HSE06 band edges of a bulk crystal in our DFT code, 2 runs (26 to 30 atoms): 10 to 12 s each on 60 vCPUs (AMD EPYC).", "r²SCAN+rVV10 relaxation of a slab in our DFT code, 3 runs (90 to 194 atoms): 85 to 948 s each on 16 vCPUs (AMD EPYC, Intel Xeon).", "r²SCAN+rVV10 single point of a slab in our DFT code (194 atoms): 390 s on 60 vCPUs (Intel Xeon).", "r²SCAN+rVV10 single point of a slab in our DFT code, 2 runs (90 to 104 atoms): 93 to 176 s each on 16 vCPUs (AMD EPYC, Intel Xeon).", "HSE06 band edges of In₆S₇, at listed points and over the zone, in our DFT code (26 atoms): 32 s on 16 vCPUs (AMD EPYC).", "HSE06 band edges of Bi₂In₄S₉, at listed points and over the zone, in our DFT code (30 atoms): 33 s on 16 vCPUs (AMD EPYC).", "HSE06 band edges of Bi₂In₄S₉ over the zone, without and with spin–orbit coupling, each started from r²SCAN, in our DFT code (30 atoms): 1,197 s on 16 vCPUs (Intel Xeon)."]}